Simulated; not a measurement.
{"material": "F-43m AlP(110) on Fd-3m MgAl₂O₄(110)", "family": "junctions of semiconductors and insulators", "design": {"substrate": "MgAl2O4", "film": "AlP", "fit": 1}, "method": "One abrupt interface between two stoichiometric slabs in vacuum, at 0 K, with the film strained to the substrate. Indices are on the axes of each space group's standard setting. Each crystal was relaxed beforehand in r²SCAN+rVV10 in VASP. The learned potential PET-MAD ranked its faces and endings, and with D3 chose the arrangement, and but for magnetic metals and some other magnets set the film's thinning and inner displacements and each slab's far face, which DFT holds as they are. r²SCAN+rVV10 in our DFT code (PAW, 480 eV, dipole correction) relaxed up to 6 Å on each side of the interface, and the same atoms of each slab alone, for up to three pairs of endings. The values are those of the pair with the highest work of separation less the cost of its two cuts, which is the potential's less what the bare slabs gain in DFT. Band edges are those of the unstrained bulk crystals in HSE06, plus any spin–orbit shift from r²SCAN in VASP, lined up by the atoms' potentials in each slab's middle, and followed to the interface along any field there.", "check_against_measurements": {"summary": "The valence offsets were compared with published measurements on 103 pairs, whatever face was measured, and the conduction offsets on 40, many of them derived from measured gaps. They were 0.91 and 0.93 eV off (root mean square). Half of the valence offsets were within 0.38 eV, but 19 missed by over 1 eV, and the worst by 3.9 eV. Sorted afterwards, those with a face that is said to be made neutral by a partly filled plane, or with a warning of a field, did no better than predicting no change, and those with a gap of over 6 eV were about 1.2 eV off. The work and the dipole are unchecked. About a fifth of the library was added after this comparison: most of its magnets, ordered alloys and semimetals, every crystal of over 24 atoms, and those with Pr, Nd or a noble gas.", "properties": {"valence offset": {"bar": "missed, with a mean error in a change of 0.92 eV, against a bar of 0.35 and 1.76 for predicting no change", "least_change_taken_as_resolved": "0.95 eV"}, "conduction offset": {"bar": "missed, with a mean error in a change of 0.70 eV, against a bar of 0.35 and 1.42 for predicting no change", "least_change_taken_as_resolved": "0.95 eV"}}}, "known_limit": "Our DFT code often warns that a k-mesh, which is shifted off Γ, lacks the crystal's symmetry. For 107 bulk crystals with that warning, the HSE06 gaps were within 0.1 eV of VASP's. Its effect on the slabs is untested.", "warnings": ["Nothing tests how far the two crystals would react in time, or whether this interface could be grown. Other faces, endings or oxygen contents can give very different values."], "caution": "Some of these results are doubtful; see the notes after them.", "substrate": {"formula": "MgAl2O4", "space_group": "Fd-3m", "lattice_lengths_A": [8.062, 8.062, 8.062], "face": "(110)", "cells_in_the_ending": 1, "outer_planes_before_relaxing": "AlO, O at 0.3 Å, Mg₂Al₂O₄ at 1.6 Å, Al₂O₂ at 2.9 Å (the cut goes through a plane of Al₂O₂, and leaves it partly filled, with AlO)", "on_the_relaxed_bare_face": "each element's outermost atom lies at a depth of 0.0 Å for O, 0.3 Å for Al and 1.2 Å for Mg", "hse06_gap_eV": 7.27, "r2scan_rvv10_gap_without_spin_orbit_coupling_eV": 6.22, "spin_orbit_coupling_included": false, "bare_ionisation_energy_eV": 8.0, "bare_electron_affinity_eV": 0.73}, "film": {"formula": "AlP", "space_group": "F-43m", "lattice_lengths_A": [5.464, 5.464, 5.464], "face": "(110)", "cells_in_the_ending": 1, "outer_planes_before_relaxing": "AlP, AlP at 1.9 Å", "on_the_relaxed_bare_face": "each element's outermost atom lies at a depth of 0.0 Å for P and 0.6 Å for Al", "note": "The lattice lengths are the unstrained crystal's, and the bare levels the strained film's.", "hse06_gap_eV": 2.27, "r2scan_rvv10_gap_without_spin_orbit_coupling_eV": 1.86, "spin_orbit_coupling_included": false, "bare_ionisation_energy_eV": 6.52, "bare_electron_affinity_eV": 4.25}, "fit": "2 cells of AlP(110) on 1 of MgAl₂O₄(110), with [001] along [1-10], in 46.0 Å² and 138 atoms; the film is strained by +4.3% and +4.3% in the plane and −2.0% along its normal", "values": {"valence_offset_eV": 3.11, "conduction_offset_eV": -1.89, "work_of_separation_J_per_m2": 1.64, "shortest_distance_across_A": 1.8, "interface_dipole_eV": 1.63, "alignment": "straddling (type I), with the lower conduction edge in AlP and the higher valence edge in AlP"}, "standard_errors": {}, "definitions": {"valence_offset_eV": "The film's valence edge less the substrate's.", "conduction_offset_eV": "The film's conduction edge less the substrate's.", "work_of_separation_J_per_m2": "The energy to part the interface into two relaxed slabs, with the film still strained.", "shortest_distance_across_A": "The shortest distance between an atom of the substrate and one of the film.", "interface_dipole_eV": "How far joining raises the film's levels against the substrate's, from where a common vacuum level puts them."}, "search": ["the learned potential PET-MAD, with D3's dispersion, relaxed 32 placings, and has a work of separation of 1.61 J/m² for this one", "MgAl₂O₄ ends, before relaxing and in one cell of its face, in AlO, O at 0.3 Å, Mg₂Al₂O₄ at 1.6 Å, Al₂O₂ at 2.9 Å (the cut goes through a plane of Al₂O₂, and leaves it partly filled, with AlO)", "AlP ends, before relaxing and in one cell of its face, in AlP, AlP at 1.9 Å"], "other_endings": [], "bonding": "shortest distance across 1.80 Å (Al–O, the film's atom first); contacts within 1.17 times their covalent radii and 0.7 Å of both atoms' shortest: Al–O 4.4 per nm² at 1.80–1.87 Å, P–Al 2.2 per nm² at 2.53 Å", "structure": {"cell_A": [[5.7, 0.0, 0.0], [0.0, 8.062, 0.0], [0.0, 0.0, 51.84]], "symbols": "O Al O Mg Mg Al Al O O O O O O Al Al O O Mg Mg Al Al O O O O O O Al Al O O Mg Mg Al Al O O O O O O Al Al O O Mg Mg Al Al O O O O O O Al Al O O Mg Mg Al Al O O O O O O Al Al O O Mg Mg Al Al O O O O O O Al Al O O Mg Mg Al Al O O O O O Al O Al P Al P Al P Al P Al P Al P Al P Al P Al P Al P Al P Al P Al P Al P Al P Al P Al P Al P Al P Al P", "substrate_atoms": 98, "positions_from_the_learned_potential_A": [[3.7, 4.55, 6.68], [3.01, 3.0, 7.02], [2.93, 1.2, 6.89], [2.95, 5.98, 7.88], [5.48, 4.13, 7.94], [1.57, 0.89, 8.16], [4.17, 0.88, 8.3], [4.21, 2.74, 8.35], [4.38, 7.2, 8.2], [1.48, 2.97, 7.95], [1.4, 7.17, 8.09], [2.78, 1.15, 9.51], [0.07, 0.91, 9.22], [0.06, 6.99, 9.38], [2.87, 3.04, 9.65], [2.86, 4.9, 9.63], [0.0, 5.12, 9.6], [0.01, 1.99, 10.89], [2.85, 7.97, 10.99], [4.29, 5.06, 10.93], [1.42, 5.05, 10.91], [1.26, 6.92, 10.92], [1.56, 3.14, 10.95], [4.46, 6.94, 10.94], [4.14, 3.13, 11.0], [5.7, 5.15, 12.2], [2.85, 4.93, 12.2], [2.85, 3.02, 12.35], [5.7, 7.05, 12.35], [0.0, 0.9, 12.51], [2.85, 1.12, 12.51], [2.85, 6.05, 13.78], [5.7, 4.03, 13.78], [1.43, 1.01, 13.78], [4.28, 1.01, 13.78], [4.12, 2.91, 13.78], [4.43, 7.16, 13.78], [1.58, 2.91, 13.78], [1.27, 7.16, 13.78], [2.85, 1.12, 15.05], [5.7, 0.9, 15.05], [0.0, 7.05, 15.2], [2.85, 3.02, 15.2], [2.85, 4.93, 15.36], [5.7, 5.15, 15.36], [5.7, 2.02, 16.63], [2.85, 0.0, 16.63], [4.28, 5.04, 16.63], [1.43, 5.04, 16.63], [1.27, 6.95, 16.63], [1.58, 3.13, 16.63], [4.43, 6.95, 16.63], [4.12, 3.13, 16.63], [0.0, 5.15, 17.9], [2.85, 4.93, 17.9], [2.85, 3.02, 18.05], [0.0, 7.05, 18.05], [5.7, 0.9, 18.21], [2.85, 1.12, 18.21], [2.85, 6.05, 19.48], [0.0, 4.03, 19.48], [1.43, 1.01, 19.48], [4.28, 1.01, 19.48], [4.12, 2.91, 19.48], [4.43, 7.16, 19.48], [1.58, 2.91, 19.48], [1.27, 7.16, 19.48], [2.85, 1.12, 20.75], [0.0, 0.9, 20.75], [0.0, 7.05, 20.9], [2.85, 3.02, 20.9], [2.85, 4.93, 21.06], [0.0, 5.15, 21.06], [0.0, 2.03, 22.31], [2.85, 7.98, 22.27], [4.28, 5.05, 22.33], [1.42, 5.05, 22.33], [1.25, 6.93, 22.31], [1.58, 3.15, 22.29], [4.45, 6.93, 22.34], [4.13, 3.15, 22.31], [5.69, 5.11, 23.69], [2.86, 4.93, 23.62], [2.85, 3.07, 23.65], [5.7, 6.99, 23.84], [5.68, 1.0, 23.98], [2.87, 1.18, 23.75], [2.88, 6.09, 25.24], [5.67, 4.0, 25.38], [1.51, 0.95, 24.93], [4.17, 0.94, 25.01], [4.12, 2.82, 25.21], [4.37, 7.26, 25.09], [1.55, 2.88, 25.02], [1.4, 7.26, 24.96], [2.77, 1.14, 26.42], [2.71, 3.05, 26.38], [2.99, 4.77, 26.69], [4.7, 7.02, 44.6], [3.62, 5.0, 45.16], [2.25, 5.0, 43.23], [0.87, 7.02, 43.17], [5.09, 7.02, 41.25], [3.69, 5.01, 41.28], [2.26, 5.0, 39.38], [0.87, 7.02, 39.38], [5.11, 7.02, 37.49], [3.72, 5.0, 37.49], [2.26, 5.0, 35.59], [0.87, 7.02, 35.59], [5.11, 7.02, 33.7], [3.72, 5.0, 33.7], [2.24, 5.01, 31.83], [0.86, 7.03, 31.83], [5.12, 7.02, 29.91], [3.74, 5.02, 29.97], [2.12, 5.12, 28.24], [0.73, 6.97, 27.99], [4.7, 2.99, 44.6], [3.62, 0.97, 45.16], [2.25, 0.97, 43.23], [0.87, 2.99, 43.17], [5.09, 2.99, 41.25], [3.69, 0.97, 41.28], [2.26, 0.97, 39.38], [0.87, 2.99, 39.38], [5.11, 2.99, 37.49], [3.72, 0.97, 37.49], [2.26, 0.97, 35.59], [0.87, 2.99, 35.59], [5.11, 2.99, 33.7], [3.72, 0.97, 33.7], [2.26, 0.97, 31.79], [0.86, 2.98, 31.8], [5.08, 2.99, 29.92], [3.71, 0.97, 29.86], [2.05, 0.83, 28.13], [0.8, 3.03, 28.0]], "relaxed_positions_A": [[3.7, 4.55, 6.68], [3.01, 3.0, 7.02], [2.93, 1.2, 6.89], [2.95, 5.98, 7.88], [5.48, 4.13, 7.94], [1.57, 0.89, 8.16], [4.17, 0.88, 8.3], [4.21, 2.74, 8.35], [4.38, 7.2, 8.2], [1.48, 2.97, 7.95], [1.4, 7.17, 8.09], [2.78, 1.15, 9.51], [0.07, 0.91, 9.22], [0.06, 6.99, 9.38], [2.87, 3.04, 9.65], [2.86, 4.9, 9.63], [0.0, 5.12, 9.6], [0.01, 1.99, 10.89], [2.85, 7.97, 10.99], [4.29, 5.06, 10.93], [1.42, 5.05, 10.91], [1.26, 6.92, 10.92], [1.56, 3.14, 10.95], [4.46, 6.94, 10.94], [4.14, 3.13, 11.0], [5.7, 5.15, 12.2], [2.85, 4.93, 12.2], [2.85, 3.02, 12.35], [5.7, 7.05, 12.35], [0.0, 0.9, 12.51], [2.85, 1.12, 12.51], [2.85, 6.05, 13.78], [5.7, 4.03, 13.78], [1.43, 1.01, 13.78], [4.28, 1.01, 13.78], [4.12, 2.91, 13.78], [4.43, 7.16, 13.78], [1.58, 2.91, 13.78], [1.27, 7.16, 13.78], [2.85, 1.12, 15.05], [5.7, 0.9, 15.05], [0.0, 7.05, 15.2], [2.85, 3.02, 15.2], [2.85, 4.93, 15.36], [5.7, 5.15, 15.36], [5.7, 2.02, 16.63], [2.85, 0.0, 16.63], [4.28, 5.04, 16.63], [1.43, 5.04, 16.63], [1.27, 6.95, 16.63], [1.58, 3.13, 16.63], [4.43, 6.95, 16.63], [4.12, 3.13, 16.63], [0.0, 5.15, 17.9], [2.85, 4.93, 17.9], [2.85, 3.02, 18.05], [0.0, 7.05, 18.05], [5.7, 0.9, 18.21], [2.85, 1.12, 18.21], [2.85, 6.05, 19.48], [0.0, 4.03, 19.48], [1.43, 1.01, 19.48], [4.28, 1.01, 19.48], [4.12, 2.91, 19.48], [4.43, 7.16, 19.48], [1.58, 2.91, 19.48], [1.27, 7.16, 19.48], [2.85, 1.12, 20.75], [0.0, 0.9, 20.75], [0.0, 7.05, 20.9], [2.85, 3.02, 20.9], [2.85, 4.93, 21.06], [0.0, 5.15, 21.06], [0.0, 2.03, 22.32], [2.85, 7.98, 22.28], [4.28, 5.05, 22.34], [1.42, 5.05, 22.34], [1.25, 6.93, 22.31], [1.58, 3.15, 22.29], [4.45, 6.93, 22.33], [4.13, 3.15, 22.31], [5.7, 5.1, 23.69], [2.86, 4.93, 23.62], [2.86, 3.07, 23.66], [5.7, 7.0, 23.85], [5.68, 0.99, 23.98], [2.87, 1.18, 23.76], [2.88, 6.08, 25.26], [5.67, 4.0, 25.39], [1.51, 0.94, 24.94], [4.18, 0.94, 25.02], [4.12, 2.83, 25.19], [4.37, 7.26, 25.09], [1.54, 2.88, 25.02], [1.41, 7.25, 24.97], [2.78, 1.15, 26.45], [2.72, 3.04, 26.38], [2.98, 4.75, 26.71], [4.68, 7.02, 44.63], [3.59, 5.0, 45.19], [2.22, 5.0, 43.26], [0.85, 7.01, 43.21], [5.07, 7.02, 41.29], [3.67, 5.0, 41.32], [2.23, 5.0, 39.41], [0.85, 7.01, 39.41], [5.08, 7.01, 37.52], [3.7, 5.0, 37.52], [2.23, 5.0, 35.63], [0.85, 7.01, 35.63], [5.08, 7.01, 33.74], [3.7, 5.0, 33.74], [2.22, 5.0, 31.86], [0.85, 7.02, 31.85], [5.11, 7.01, 29.93], [3.72, 5.01, 29.99], [2.12, 5.1, 28.25], [0.72, 6.97, 27.99], [4.68, 2.99, 44.63], [3.59, 0.97, 45.19], [2.22, 0.97, 43.26], [0.85, 2.98, 43.21], [5.07, 2.99, 41.29], [3.67, 0.97, 41.32], [2.23, 0.97, 39.41], [0.85, 2.98, 39.41], [5.08, 2.98, 37.52], [3.7, 0.97, 37.52], [2.23, 0.97, 35.63], [0.85, 2.98, 35.63], [5.08, 2.98, 33.74], [3.7, 0.97, 33.74], [2.24, 0.96, 31.83], [0.84, 2.98, 31.84], [5.07, 2.99, 29.96], [3.69, 0.96, 29.89], [2.05, 0.82, 28.15], [0.78, 3.01, 28.02]], "largest_force_eV_per_A": 0.046}, "notes_on_the_results": {"warnings": ["MgAl₂O₄'s bare levels, and so the dipole, are those of its partly filled plane, and may be far from a real surface's. So may the line-up, where the crystals hardly bond."]}, "run_times": ["structure search with the learned potential PET-MAD and D3 (138 atoms): 425 s on 16 vCPUs (AMD EPYC).", "r²SCAN+rVV10 potentials and edges of a bulk crystal in our DFT code, 2 runs (2 to 14 atoms): 4 to 12 s each on 16 vCPUs (AMD EPYC).", "HSE06 band edges of a bulk crystal in our DFT code, 2 runs (2 to 14 atoms): 4 to 11 s each on 16 vCPUs (AMD EPYC, Intel Xeon).", "r²SCAN+rVV10 relaxation of a slab in our DFT code, 3 runs (40 to 138 atoms): 25 to 315 s each on 16 vCPUs (AMD EPYC, Intel Xeon).", "r²SCAN+rVV10 single point of a slab in our DFT code, 3 runs (40 to 138 atoms): 24 to 104 s each on 16 vCPUs (AMD EPYC, Intel Xeon)."]}